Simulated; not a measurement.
{"reaction": "SiHCl3 + SiH3N(CH3)2 → SiHCl2N(CH3)2 + SiH3Cl", "what": "Exchange of ligands in the gas: Cl on Si changes places with N(CH3)2 on the Si of SiH3N(CH3)2.", "about": "One reaction of two uncharged molecules in the gas. The first is a precursor for atomic layer or chemical vapour deposition, a fragment of one or the product of its earlier exchanges, and the other a co-reactant, etchant, by-product or radical that it may meet. Such reactions run where doses overlap, and are only analogues of those on a surface. The reaction was listed by rule, so the same pair may react faster in another way, and its molecules may never have been made. Each is taken as a monomer, though some, such as BH3 and many of Al's, dimerise. Formulas show which atoms are joined, and no multiple bonds.", "method": {"program": "PySCF 2.15.1, in Gaussian basis sets with density fitting. Elements beyond Kr have scalar-relativistic core potentials, and lighter ones no relativity.", "search": "The learned potential OrbMol-v2 searched each molecule's shapes, conformers and spins. It sought the path from random guesses with the bonds half made, and by drawing the free molecules together, and followed each saddle down on both sides. Isomers of one complex are taken to interconvert freely.", "structures": "The lowest few forms of each molecule and the lowest path's saddles were relaxed in ωB97X-D3(BJ), in def2-TZVP with def2-SVP on C and H. So were that path's intermediates, and the reactants' complex and the deepest one where the potential binds them by over 34 kJ/mol, in one whole spin. That functional also gave the harmonic vibrations (by finite differences), the dipoles, the Mayer bond orders and the Hirshfeld charges, whose free atoms are spherical, spin-restricted Hartree–Fock ones.", "energies": "Single points on those structures in def2-TZVPD, with no counterpoise correction. ωB97M-V is the main method, and each molecule has the spin that is lowest in it. Open shells are unrestricted, and so is a singlet saddle, pair's complex or molecule with a partly filled d shell, where ωB97X-D3(BJ) finds that lower. Those states were tested for stability only in that functional, from which the others start. The d⁰ molecules of Cr, Ru and Os were tested too, unless a doubt says otherwise, but are taken as open shells only where all four functionals prefer that by 8 kJ/mol or more, since exact exchange favours it. Other singlet molecules are restricted and untested. r²SCAN has no exact exchange, and usually puts barriers too low. Spin–orbit coupling is left out, but for the levels of free O, OH and halogen atoms, which are from separate first-order PBE0 runs in our DFT code.", "CCSD(T)": "On restricted Hartree–Fock orbitals with a frozen core, in def2-TZVPP, plus MP2's change on going to def2-QZVPP. It isn't extrapolated to a complete basis. Transition metals' outer s and p shells, and the d shells of Ga to Br and In to I, are correlated in these valence bases with no counterpoise correction, which overbinds their saddles and complexes (by up to 26 kJ/mol, or 39%, in a few tests in MP2).", "thermal_terms": "Ideal gases at 1 bar, of rigid rotors with unscaled harmonic vibrations, each in one conformer. The entropy of modes under about 100 cm⁻¹ is damped by Grimme's formula. All the methods share these terms.", "rates": "Transition-state theory from the free reactants over each saddle, with Eckart's tunnelling. That is in series with their meeting, as hard spheres 5 Å across, and with the products' parting, by detailed balance with such a meeting (or for a single product, with its falling apart at kT/h). They're forward rates, in the limit of high pressure, with any complex in a steady state. An error of 10 kJ/mol changes one eightfold at 300 °C. The shared entropies' error can be tenfold too, and isn't in the spread."}, "known_errors": ["Against measurements on small molecules, ωB97M-V missed three of our five marks. Its reaction enthalpies are off by 7 kJ/mol on average (8%) in 27 cases with no transition metal, which passed, and by 20 (24%) in 14 with one, which missed. Its 16 rates of abstraction are off threefold on average, which passed. Its 12 other rates are off twentyfold, and their changes between like cases by 106%, which missed. The worst are its only two of transition metals: Ti(NMe2)4 with NH3 is ten million times too slow, for no known reason, and Fe(CO)4 with H2, which changes spin, 20,000 times too fast. Its 20 activation energies are off by 7 kJ/mol (42%), which missed. In that order CCSD(T), which lacks that Ti case, is off by 6%, 16%, elevenfold, eightfold and 21%. Four more cases have no calculated rate. Nearly all the rates are of silanes and germanes, and none is of Mo, W, Ru, Rh or Ir, nor of an exchange between centres, a silylation, an addition to an oxo or a transfer of O.", "In 47 random cases with a rate, most of them small, a separate search from other random starts gave one over ten times higher in 1 (2%), by 300,000 times, and over ten times lower in 2.", "DFT refines only the potential's lowest saddle for a stage, unless that fails. "], "molecules": {"SiHCl3": {"spin": "singlet", "reacting_bonds": ["Si–Cl 2.03 Å, order 1.22"], "charges_e": ["Si +0.35"], "dipole_D": 0.83, "symmetry_number": 3}, "SiH3N(CH3)2": {"spin": "singlet", "reacting_bonds": ["Si–N 1.72 Å, order 1.11"], "charges_e": ["Si +0.34"], "dipole_D": 1.06, "symmetry_number": 1}, "SiHCl2N(CH3)2": {"spin": "singlet", "reacting_bonds": ["Si–N 1.69 Å, order 1.24"], "charges_e": ["Si +0.37"], "dipole_D": 2.58, "symmetry_number": 1}, "SiH3Cl": {"spin": "singlet", "reacting_bonds": ["Si–Cl 2.05 Å, order 1.13"], "charges_e": ["Si +0.34"], "dipole_D": 1.34, "symmetry_number": 3}}, "reaction_enthalpy_at_298_K_kJ_mol": {"ωB97M-V": -25.6, "PW6B95-D3(BJ)": -25.5, "PBE0-D3(BJ)": -25.6, "r²SCAN-D4": -24.7, "CCSD(T)": -26.3, "range": "1.6 kJ/mol, 6% of their mean size", "signs": "agree"}, "of_which_zero_point_kJ_mol": 0.8, "reaction_entropy_at_298_K_J_mol_K": -0.7, "ωB97M-V_reaction_free_energy_at_1_bar_kJ_mol": {"100 °C": -25.0, "200 °C": -24.4, "300 °C": -23.6, "400 °C": -22.8}, "paths": [{"whole_spin": "singlet", "tries": 128, "path": "The lowest found. A lower one may exist.", "stages": [{"saddle_between": "the reactants' complex and the products' complex, by descents in DFT", "imaginary_mode_cm-1": "228i", "enthalpy_over_the_free_reactants_at_298_K_kJ_mol": {"ωB97M-V": 44.8, "PW6B95-D3(BJ)": 43.4, "PBE0-D3(BJ)": 41.5, "r²SCAN-D4": 48.4, "CCSD(T)": 51.1, "range": "9.6 kJ/mol, 21% of their mean size", "signs": "agree"}, "of_which_zero_point_kJ_mol": 10.1, "entropy_at_298_K_J_mol_K": -198.4, "parting": ["Si–Cl 2.54 Å, order 0.43", "Si–N 1.98 Å, order 0.66"], "forming": ["Si–N 1.83 Å, order 0.84", "Si–Cl 2.33 Å, order 0.66"], "charge_on_the_first_reactants_atoms_e": -0.14, "structure_Å": "Cl 0.00 0.00 0.00; Si 0.30 -2.08 -0.01; H 1.37 -2.09 -1.00; Cl -1.58 -2.74 -0.43; Cl 1.07 -4.50 0.04; C 2.09 -1.92 2.00; H 2.76 -2.51 1.36; H 2.34 -2.09 3.05; H 2.20 -0.85 1.76; N 0.68 -2.35 1.76; C -0.23 -1.59 2.66; H -0.06 -1.92 3.69; H -1.27 -1.79 2.38; H -0.04 -0.51 2.57; Si 0.58 -4.25 2.31; H -0.87 -4.53 2.19; H 0.79 -3.73 3.71; H 1.42 -5.47 2.44"}]}], "rates": {"°C": [100, 200, 300, 400], "log10_rate_constant_cm3_per_molecule_and_s": {"ωB97M-V": [-23.1, -21.6, -20.6, -19.8], "PW6B95-D3(BJ)": [-22.9, -21.4, -20.4, -19.7], "PBE0-D3(BJ)": [-22.6, -21.2, -20.3, -19.6], "r²SCAN-D4": [-23.6, -22.0, -20.9, -20.1], "CCSD(T)": [-23.9, -22.3, -21.1, -20.3], "range": [1.3, 1.1, 0.8, 0.7]}, "ωB97M-V_log10_chance_per_collision": [-13.6, -12.1, -11.2, -10.5], "ωB97M-V_limited_at_300_°C_by": "a saddle", "ωB97M-V_tunnelling_factor_at_the_highest_saddle": [1.0, 1.0, 1.0, 1.0]}, "doubts": ["Some of these results are doubtful; see the notes after them."], "notes_on_the_results": {"doubts": ["On the potential the singlet saddle's descent towards the reactants stops in a strained form, about 27 kJ/mol over them. The way between the two wasn't sought, so the barrier may be higher."]}, "run_times": ["search over shapes, conformers and spins, with the learned potential OrbMol-v2, 4 runs (5 to 13 atoms): 12 to 41 s each on 4 vCPUs (AMD EPYC).", "ωB97X-D3(BJ) relaxations and vibrations, and single points in four functionals, in PySCF, 2 runs (5 to 13 atoms): 83 to 330 s each on 8 vCPUs (AMD EPYC, Intel Xeon).", "ωB97X-D3(BJ) relaxations and vibrations, and single points in four functionals, in PySCF, 2 runs (5 to 13 atoms): 37 to 245 s each on 4 vCPUs (AMD EPYC).", "search for a reaction's path, with the learned potential OrbMol-v2, 2 runs (18 atoms): 288 to 382 s each on 16 vCPUs (AMD EPYC, Intel Xeon).", "ωB97X-D3(BJ) saddle search and vibrations, and single points in four functionals, in PySCF (18 atoms): 1,916 s on 8 vCPUs (AMD EPYC).", "CCSD(T) in a triple-zeta basis, and MP2 in that and a quadruple-zeta one, in PySCF (18 atoms): 2,106 s on 32 vCPUs (AMD EPYC).", "CCSD(T) in a triple-zeta basis, and MP2 in that and a quadruple-zeta one, in PySCF, 2 runs (5 atoms): 24 to 143 s each on 4 vCPUs (AMD EPYC).", "CCSD(T) in a triple-zeta basis, and MP2 in that and a quadruple-zeta one, in PySCF (13 atoms): 349 s on 8 vCPUs (AMD EPYC).", "CCSD(T) in a triple-zeta basis, and MP2 in that and a quadruple-zeta one, in PySCF (13 atoms): 869 s on 16 vCPUs (Intel Xeon)."]}